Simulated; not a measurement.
{"formula": "AgPt2S4", "space_group": "P2/m", "property": "Seebeck coefficient against doping and temperature", "of": {"carriers": "holes"}, "method": {"name": "Boltzmann equation at a constant relaxation time, on r²SCAN's bands with spin–orbit coupling", "program": "The DFT code and BoltzTraP2 26.3.1", "known_error": "In our tests on 18 doped crystals with gaps under 1 eV in r²SCAN, it missed 76 measured coefficients by 24 μV/K in the median, and nine in ten by under 100."}, "notes": ["BoltzTraP2 interpolated the bands from 307 k-points that symmetry leaves distinct, and misses further points near the edges by about 1 meV.", "The undoped values hang on the gap, and the coefficient above all on the assumption that electrons and holes have the same relaxation time. At 300 K they hold only for a perfect crystal, since a real one's defects can outnumber so few carriers.", "Each mass is that of one parabolic band with as many holes and the same conductivity or Seebeck coefficient. Those are of the holes alone, and count the undoped crystal's own among them.", "The values without an axis are for grains of all orientations side by side. In so low a symmetry the axes are the conductivity's principal ones, which are found anew at each doping and temperature.", "While one sign of carrier conducts, the coefficient depends on how the relaxation time changes with energy, and not on its length. The second set of values has scattering in proportion to the density of states, which in doped crystals missed measurements by more, nearly always falling short, and sometimes had the wrong sign.", "The highest power factor is sought among the dopings of 10¹⁷ to 10²¹ per cm³ that give the coefficient the carriers' own sign, and leave the Fermi level within 0.5 eV of the gap.", "Doping only moves the Fermi level in the static crystal's bands, which is crude at 10²¹ per cm³. Phonon drag and polarons are left out, and whether the crystal can be so doped or so heated isn't calculated.", "The remaining notes are on the crystal's structure and ground state.", "r²SCAN puts Cu's and Ag's filled d levels too high, so such a compound's gap is typically 0.6 to 1.1 eV too narrow, and can close."], "caution": "Some of these results are doubtful; see the notes after them.", "structure": {"cell": {"a": 6.291, "b": 7.149, "c": 6.822, "beta": 117.3}, "sites": [["Ag", "2m", 0.2184, 0, 0.4045], ["Pt", "1b", 0, 0.5, 0], ["Pt", "1h", 0.5, 0.5, 0.5], ["Pt", "2j", 0.5, 0.2549, 0], ["S", "2m", 0.2537, 0, 0.7862], ["S", "2n", 0.229, 0.5, 0.7966], ["S", "4o", 0.3003, 0.2805, 0.2249]], "relaxed_in": "r²SCAN", "starting_structure": "a guess, made by putting other elements into another crystal's structure, and relaxing or resizing it with learned potentials"}, "values": {"net_doping_per_cm3": [1e+18, 1e+19, 1e+20, 1e+21], "seebeck_coefficient_microvolt_per_K": {"300 K": [492, 296, 120, 32], "600 K": [218, 375, 194, 64], "900 K": [-154, 111, 246, 100]}, "seebeck_coefficient_with_scattering_by_density_of_states_microvolt_per_K": {"300 K": [445, 252, 86, -57], "600 K": [87, 321, 142, -26], "900 K": [-162, 41, 180, 11]}, "seebeck_coefficient_by_axis_microvolt_per_K": {"best conducting": {"300 K": [490, 294, 119, 25], "600 K": [424, 377, 190, 56], "900 K": [-110, 293, 245, 92]}, "second": {"300 K": [487, 291, 115, 41], "600 K": [-10, 382, 207, 71], "900 K": [-280, -42, 251, 105]}, "third": {"300 K": [503, 307, 129, 45], "600 K": [5, 364, 192, 81], "900 K": [-76, -79, 244, 119]}}, "conductivity_over_relaxation_time_1e18_per_ohm_m_s": {"300 K": [0.035, 0.35, 3.4, 21], "600 K": [0.054, 0.32, 3.0, 17], "900 K": [0.44, 0.44, 2.3, 14]}, "conductivity_over_relaxation_time_by_axis_1e18_per_ohm_m_s": {"best conducting": {"300 K": [0.068, 0.67, 6.6, 37], "600 K": [0.083, 0.61, 5.8, 31], "900 K": [0.48, 0.65, 4.2, 25]}, "second": {"300 K": [0.019, 0.19, 1.9, 15], "600 K": [0.039, 0.18, 1.7, 12], "900 K": [0.43, 0.34, 1.4, 9.0]}, "third": {"300 K": [0.017, 0.17, 1.8, 11], "600 K": [0.039, 0.17, 1.6, 9.5], "900 K": [0.41, 0.34, 1.2, 7.9]}}, "undoped_seebeck_coefficient_microvolt_per_K": {"300 K": -350, "600 K": -204, "900 K": -183}, "undoped_seebeck_coefficient_with_scattering_by_density_of_states_microvolt_per_K": {"300 K": -578, "600 K": -267, "900 K": -182}, "undoped_seebeck_coefficient_by_axis_microvolt_per_K": {"best conducting": {"300 K": -16, "600 K": -69, "900 K": -226}, "second": {"300 K": -672, "600 K": -379, "900 K": -298}, "third": {"300 K": -390, "600 K": -177, "900 K": -8}}, "undoped_conductivity_over_relaxation_time_1e18_per_ohm_m_s": {"300 K": 0.00017, "600 K": 0.051, "900 K": 0.45}, "undoped_conductivity_over_relaxation_time_by_axis_1e18_per_ohm_m_s": {"best conducting": {"300 K": 0.00018, "600 K": 0.055, "900 K": 0.49}, "second": {"300 K": 0.00017, "600 K": 0.05, "900 K": 0.45}, "third": {"300 K": 0.00016, "600 K": 0.048, "900 K": 0.42}}, "undoped_carriers_of_each_sign_per_cm3": {"300 K": 1500000000000000.0, "600 K": 5.2e+17, "900 K": 5.7e+18}, "fermi_level_below_the_valence_band_top_eV": {"300 K": [-0.08, -0.02, 0.07, 0.29], "600 K": [-0.21, -0.1, 0.04, 0.25], "900 K": [-0.26, -0.2, -0.03, 0.2]}, "conductivity_mass_in_electron_masses": {"300 K": [0.81, 0.81, 0.83, 1.4], "600 K": [0.89, 0.89, 0.93, 1.6], "900 K": [1.2, 1.2, 1.3, 2.0]}, "seebeck_mass_in_electron_masses": {"300 K": [0.99, 0.98, 0.97, 1.1], "600 K": [0.98, 0.98, 0.98, 1.1], "900 K": [1.1, 1.1, 1.1, 1.2]}, "highest_power_factor_over_relaxation_time_1e10_W_per_m_K2_s": {"300 K": 5.0, "600 K": 12, "900 K": 17}, "doping_at_that_power_factor_per_cm3": {"300 K": 8e+19, "600 K": 2e+20, "900 K": 3e+20}, "seebeck_coefficient_at_that_power_factor_microvolt_per_K": {"300 K": 138, "600 K": 154, "900 K": 164}, "gap_of_these_bands_eV": 0.48}, "ground_state": {"method": "r²SCAN", "program": "dft", "energy_above_hull_meV_per_atom": 0, "magnetic_order": "none"}, "notes_on_the_results": {"notes": ["The undoped crystal's own electrons and holes change the coefficient by 10 μV/K or more up to 10¹⁸ per cm³ at 600 K and up to 10¹⁹ at 900 K, and the second set's often at heavier doping and lower temperature too. Those values, of which some even have their sign reversed, hang on the gap, and on giving electrons and holes the same relaxation time. r²SCAN usually makes a gap too narrow. HSE06 gives these bands a gap of 1.12 eV.", "The bands have a gap of 0.48 eV, against a gap of 0.44 eV without spin–orbit coupling.", "Within 0.3 eV of their top, the valence bands have maxima at the zone-boundary point k = (0, 0.5, 0) (one valley) and at a point near k = (0.1, 0.5, −0.38) (2 valleys, 0.28 eV lower). Here k is in the reciprocal axes of the conventional cell. Valleys with a barrier of under 15 meV between them count as one."]}, "run_times": {"this_property": ["r²SCAN+SOC single point with band energies, 3 runs (14 atoms, 72 k-points): from 37 s (bands at 52 k-points) to 1.7 min (bands at 142 k-points) on 16 vCPUs (Intel Xeon), summing to 3.5 min.", "BoltzTraP2, band interpolation and Boltzmann transport (14 atoms, 11 bands, 307 irreducible k-points): 7 s on 4 vCPUs (AMD EPYC).", "BoltzTraP2, band interpolation and search for valleys (14 atoms, 11 bands, 307 irreducible k-points): 3 s on 4 vCPUs (AMD EPYC).", "Together these used 57 vCPU-minutes."]}}